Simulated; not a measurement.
{"series": "Adsorption of the hydrides of Ge, As, Se and Br on bare GaN(10-10)", "what_changes": "the element", "about": "These values are gathered from the members' own records, and the series may have further members that aren't given here. A pair of members is compared in the methods that have both. The methods disagree on it if two put it in opposite orders, each by more than any stated margin, and it's otherwise too close to tell if one is within that margin. Signs are counted likewise. A percentage is null where the mean size is within the margin. Agreement between methods doesn't show that they're right.", "quantities": [{"quantity": "adsorption energy, in eV", "methods_and_checks": ["Plane-wave PAW DFT, with one adsorbate in a periodic slab's cell. A learned potential proposed the poses, r²SCAN+rVV10 relaxed the best, and the other functionals took its lowest structure, which they relaxed again on metals and left as it was elsewhere, so another form may be lower in them. Each value is for the lowest structure found in which the adsorbate stays whole, counted from the clean slab and the free adsorbate, and is negative for binding. A member that reacted in every start, or in effect in its lowest structure, is missing. Reactions weren't searched for and no barrier was calculated, so a member with no remark on a lower product may be only metastable too. Members can also differ in their cell, as each one's coverage shows, and unlike surfaces in their slab's thickness and in how fully they're ended."], "members": [{"member": "GeH4", "note": "1.0 per nm²; H partly bonded to the surface's Ga at 1.94 Å; the search also met a lower product of a reaction, at -2.04 eV in r²SCAN+rVV10; its class is unchecked against measurements", "r²SCAN+rVV10": -0.51, "rev-vdW-DF2": -0.43, "RPBE-D3": -0.43, "HSE06-D3": -0.58, "ωB97M-V": -0.48}, {"member": "AsH3", "note": "1.0 per nm²; As bonded to the surface's Ga at 2.60 Å; its class is unchecked against measurements", "r²SCAN+rVV10": -0.88, "rev-vdW-DF2": -0.74, "RPBE-D3": -0.76, "HSE06-D3": -1.01, "ωB97M-V": -0.86}, {"member": "HBr", "note": "1.0 per nm²; Br bonded to the surface's Ga at 2.71 Å; the search also met a lower product of a reaction, at -3.30 eV in r²SCAN+rVV10; its class is unchecked against measurements", "r²SCAN+rVV10": -0.64, "rev-vdW-DF2": -0.56, "RPBE-D3": -0.54, "HSE06-D3": -0.68, "ωB97M-V": -0.62}], "agreement": {"margin": 0.05, "all methods": {"on_each_member's_sign": {"agree": 3, "disagree": 0}, "on_each_pair's_order": {"agree": 3, "disagree": 0}}, "rev-vdW-DF2 against r²SCAN+rVV10": {"on_each_member's_sign": {"agree": 3, "disagree": 0}, "on_each_pair's_order": {"agree": 3, "disagree": 0}, "mean_difference": 0.1, "mean_absolute_difference_as_percent_of_the_mean_size": 14.8, "mean_absolute_difference_in_changes_between_members_as_percent_of_their_mean_size": 16.2}, "RPBE-D3 against r²SCAN+rVV10": {"on_each_member's_sign": {"agree": 3, "disagree": 0}, "on_each_pair's_order": {"agree": 3, "disagree": 0}, "mean_difference": 0.1, "mean_absolute_difference_as_percent_of_the_mean_size": 14.8, "mean_absolute_difference_in_changes_between_members_as_percent_of_their_mean_size": 10.8}, "HSE06-D3 against r²SCAN+rVV10": {"on_each_member's_sign": {"agree": 3, "disagree": 0}, "on_each_pair's_order": {"agree": 3, "disagree": 0}, "mean_difference": -0.08, "mean_absolute_difference_as_percent_of_the_mean_size": 11.8, "mean_absolute_difference_in_changes_between_members_as_percent_of_their_mean_size": 24.3}, "ωB97M-V against r²SCAN+rVV10": {"on_each_member's_sign": {"agree": 3, "disagree": 0}, "on_each_pair's_order": {"agree": 3, "disagree": 0}, "mean_difference": 0.0233, "mean_absolute_difference_as_percent_of_the_mean_size": 3.4, "mean_absolute_difference_in_changes_between_members_as_percent_of_their_mean_size": 2.7}}}]}